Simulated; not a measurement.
{"property": "wetting of a surface by a metal: the energies of its first pseudomorphic layers", "metal": "Au", "substrate": "Ti(0001)", "series": ["Whole layers on Ti(0001), by the metal", "Whole layers of Au, by the substrate"], "slab": "The slab was cut from the bulk crystal, and its lowest 2 atoms are held. Its cell has 8 atoms.", "method": "Plane-wave PAW DFT, with a dipole correction, a 16×16 k-mesh and 0.15 eV of Gaussian smearing, from which the energies are extrapolated to none. r²SCAN+rVV10 (cutoff 450 eV) chose the structures. PBEsol (420 eV), rev-vdW-DF2 (420 eV) and RPBE (420 eV) relaxed those again wherever they give a value, with no wider search. Each of these has its own lattice constant, with r²SCAN+rVV10's c/a. In the DFT code each final energy had a search for lower electronic states with collinear spins, which doesn't try every magnetic order. There is no spin–orbit, zero-point or thermal term, and no vibrations were calculated. The free atom is in each method's lowest state, which needn't be the real atom's.", "search": "Each layer has one atom in the face's smallest cell. It was relaxed from each deep hollow of the best stack so far. Each method then relaxed the best again from a shifted start with no symmetry, while the other places may be saddles. The buried layer began as the first, with its atom and the substrate's top one swapped. The face's smallest cell allows nothing with a longer period, such as a slightly denser or looser layer, a dislocation, a ripple, or an alloy or antiferromagnetic order within a layer, any of which could lie lower. The clean face is unreconstructed too, which favours wetting where the real one reconstructs.", "definitions": "A layer's energy is the best stack's with it less the best without it, for each atom, over the unstrained bulk metal. If the first is negative, a whole layer is lower than large islands on this bare surface, so the metal wets it in equilibrium. If it's positive, this pseudomorphic layer alone doesn't wet.", "known_errors": "This method missed our own mark against measurements. In r²SCAN+rVV10 the first layer's sign gave the observed growth in 29 of 35 pairs, and wrongly said 'wets' in 1 and 'does not wet' in 5, while guessing that metals alone are wetted gets 29. Most of the latter misses are cobalt's. Real growth needn't be in equilibrium, and no nitride or carbide was among those pairs. On twelve of their own faces, metals' layers, which should be zero, were within 0.04 eV of it (about 1% of their cohesive energies). The smallest cell can hold a layer that isn't stable. Growing a stack layer by layer can miss a lower one. ", "doubts": ["Some of these results are doubtful; see the notes after them."], "layers'_energies_over_the_bulk_metal_eV": {"layer 1": {"r²SCAN+rVV10": -0.81, "PBEsol": -0.89, "rev-vdW-DF2": -0.88, "RPBE": -0.94}, "layer 2": {"r²SCAN+rVV10": -0.07, "PBEsol": -0.08, "rev-vdW-DF2": -0.1, "RPBE": -0.09}, "layer 3": {"r²SCAN+rVV10": 0.1, "PBEsol": 0.09, "rev-vdW-DF2": 0.07, "RPBE": 0.07}}, "agreement_on_the_sign": {"layer 1": "all 4 methods agree", "layer 2": "all 4 methods agree", "layer 3": "all 4 methods agree"}, "first_layer's_change_of_the_surface_energy_J_per_m2": {"r²SCAN+rVV10": -1.74, "PBEsol": -1.95, "rev-vdW-DF2": -1.92, "RPBE": -1.98}, "first_layer's_binding_against_free_atoms_eV": {"r²SCAN+rVV10": 4.62, "PBEsol": 4.62, "rev-vdW-DF2": 4.25, "RPBE": 3.4}, "first_layer_buried_under_the_substrate's_top_layer_over_lying_on_it_eV": {"r²SCAN+rVV10": 0.6, "PBEsol": 0.62, "rev-vdW-DF2": 0.64, "RPBE": 0.73}, "free_atom's_unpaired_electrons": {"r²SCAN+rVV10": 1.0, "PBEsol": 1.0, "rev-vdW-DF2": 1.0, "RPBE": 1.0}, "bulk_metal_cohesive_energy_eV": {"r²SCAN+rVV10": 3.82, "PBEsol": 3.73, "rev-vdW-DF2": 3.37, "RPBE": 2.46}, "in_r²SCAN+rVV10": {"surface_cell_ang": [[2.928, 0.0], [1.464, 2.536]], "bulk_metal": "fcc, with a = 4.101 Å", "principal_strains_of_the_layers_percent": {"against its own fcc (111)": [1.0, 1.0]}, "clean_slab": {"work_function_eV": 4.09}, "with 1 layer": {"neighbours_beneath_from_the_first_layer_up": ["3 Ti at 2.75 Å, and straight above Ti at a depth of 4.39 Å"], "top_layer's_other_places_over_this_one_eV": {"3 Ti at 2.74 Å": 0.0}, "Hirshfeld_moments_from_the_first_layer_up_muB": [0.0], "top_layer's_d_band_centre_within_-10_to_8_eV_of_the_Fermi_level_eV": -4.51, "work_function_eV": 4.05, "atoms_ang": ["Ti 0.000 0.000 2.000", "Ti 2.928 1.690 4.313", "Ti 0.000 0.002 6.680", "Ti 2.928 1.695 8.990", "Ti 0.000 0.005 11.300", "Ti 2.928 1.697 13.615", "Ti 0.000 0.007 15.959", "Ti 2.928 1.697 18.186", "Au 4.392 2.543 20.351"]}, "with 2 layers": {"neighbours_beneath_from_the_first_layer_up": ["3 Ti at 2.76 Å, and straight above Ti at a depth of 4.42 Å", "3 Au at 2.95 Å"], "top_layer's_other_places_over_this_one_eV": {"3 Au at 2.97 Å, and straight above Ti at a depth of 4.62 Å": 0.03}, "Hirshfeld_moments_from_the_first_layer_up_muB": [0.0, 0.0], "top_layer's_d_band_centre_within_-10_to_8_eV_of_the_Fermi_level_eV": -3.57, "work_function_eV": 5.09, "atoms_ang": ["Ti 0.000 0.000 2.000", "Ti 2.928 1.690 4.313", "Ti 0.000 0.002 6.678", "Ti 2.928 1.694 8.986", "Ti 0.000 0.004 11.298", "Ti 2.928 1.696 13.603", "Ti 0.000 0.007 15.966", "Ti 2.928 1.698 18.199", "Au 4.392 2.544 20.383", "Au 5.856 3.389 22.804"]}, "with 3 layers": {"neighbours_beneath_from_the_first_layer_up": ["3 Ti at 2.77 Å, and straight above Ti at a depth of 4.43 Å", "3 Au at 2.94 Å", "3 Au at 2.94 Å, and straight above Ti at a depth of 7.01 Å"], "top_layer's_other_places_over_this_one_eV": {"2 Au at 2.95 Å and 1 Au at 2.96 Å, and straight above Au at a depth of 4.84 Å": 0.01}, "Hirshfeld_moments_from_the_first_layer_up_muB": [0.0, 0.0, 0.0], "top_layer's_d_band_centre_within_-10_to_8_eV_of_the_Fermi_level_eV": -3.57, "work_function_eV": 5.25, "atoms_ang": ["Ti 0.000 0.000 2.000", "Ti 2.928 1.690 4.313", "Ti 0.000 -0.010 6.678", "Ti 2.928 1.673 8.985", "Ti 0.000 -0.022 11.298", "Ti 2.928 1.663 13.601", "Ti 0.000 -0.032 15.967", "Ti 2.928 1.659 18.201", "Au 4.392 2.506 20.397", "Au 5.856 3.355 22.804", "Au 7.320 4.202 25.212"]}, "with the buried layer": {"top_atoms_ang": ["Ti 2.928 1.690 13.660", "Ti 0.000 -0.001 15.884", "Au 2.928 1.690 18.186", "Ti 4.392 2.535 20.417"]}}, "notes_on_the_results": {"doubts": ["The clean slab is magnetic in r²SCAN+rVV10, PBEsol, rev-vdW-DF2 and RPBE, which may be an artefact, and the energies there include whatever of that magnetism the metal quenches."]}, "run_times": ["r²SCAN+rVV10 relaxation of a bulk metal in the DFT code, 2 runs (1 to 2 atoms): 8 to 12 s each on 8 vCPUs (AMD EPYC).", "r²SCAN+rVV10 relaxation of a clean slab (8 atoms): 199 s on 16 vCPUs (AMD EPYC).", "r²SCAN+rVV10 relaxation of whole layers, with the search for lower states, in the DFT code, 8 runs (9 to 11 atoms): 199 to 410 s each on 8 vCPUs (AMD EPYC).", "r²SCAN+rVV10 relaxation of whole layers from a shifted start, with no symmetry, in the DFT code, 4 runs (9 to 11 atoms): 127 to 257 s each on 8 vCPUs (AMD EPYC).", "PBEsol relaxation of a bulk metal in the DFT code, 2 runs (1 to 2 atoms): 7 to 9 s each on 8 vCPUs (AMD EPYC).", "PBEsol relaxation of a clean slab (8 atoms): 15 s on 16 vCPUs (AMD EPYC).", "PBEsol relaxation of whole layers, with the search for lower states, in the DFT code, 4 runs (9 to 11 atoms): 185 to 282 s each on 8 vCPUs (AMD EPYC).", "PBEsol relaxation of whole layers from a shifted start, with no symmetry, in the DFT code, 4 runs (9 to 11 atoms): 78 to 352 s each on 8 vCPUs (AMD EPYC).", "rev-vdW-DF2 relaxation of a bulk metal in the DFT code, 2 runs (1 to 2 atoms): 7 to 9 s each on 8 vCPUs (AMD EPYC).", "rev-vdW-DF2 relaxation of a clean slab (8 atoms): 16 s on 16 vCPUs (AMD EPYC).", "rev-vdW-DF2 relaxation of whole layers, with the search for lower states, in the DFT code, 4 runs (9 to 11 atoms): 127 to 273 s each on 8 vCPUs (AMD EPYC).", "rev-vdW-DF2 relaxation of whole layers from a shifted start, with no symmetry, in the DFT code, 4 runs (9 to 11 atoms): 64 to 296 s each on 8 vCPUs (AMD EPYC).", "RPBE relaxation of a bulk metal in the DFT code, 2 runs (1 to 2 atoms): 7 to 9 s each on 8 vCPUs (AMD EPYC).", "RPBE relaxation of a clean slab (8 atoms): 10 s on 16 vCPUs (AMD EPYC).", "RPBE relaxation of whole layers, with the search for lower states, in the DFT code, 4 runs (9 to 11 atoms): 151 to 270 s each on 8 vCPUs (AMD EPYC).", "RPBE relaxation of whole layers from a shifted start, with no symmetry, in the DFT code, 4 runs (9 to 11 atoms): 74 to 179 s each on 8 vCPUs (AMD EPYC).", "r²SCAN+rVV10 single point of a clean slab, with the search for lower states, in the DFT code (8 atoms): 87 s on 16 vCPUs (AMD EPYC).", "r²SCAN+rVV10 states of a free atom in the DFT code (1 atoms): 21 s on 8 vCPUs (AMD EPYC).", "PBEsol single point of a clean slab, with the search for lower states, in the DFT code (8 atoms): 73 s on 16 vCPUs (AMD EPYC).", "PBEsol states of a free atom in the DFT code (1 atoms): 10 s on 8 vCPUs (AMD EPYC).", "rev-vdW-DF2 single point of a clean slab, with the search for lower states, in the DFT code (8 atoms): 48 s on 16 vCPUs (AMD EPYC).", "rev-vdW-DF2 states of a free atom in the DFT code (1 atoms): 17 s on 8 vCPUs (AMD EPYC).", "RPBE single point of a clean slab, with the search for lower states, in the DFT code (8 atoms): 84 s on 16 vCPUs (AMD EPYC).", "RPBE states of a free atom in the DFT code (1 atoms): 9 s on 8 vCPUs (AMD EPYC)."]}